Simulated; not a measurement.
{"series": "Thermal ALD from Rh(EtCp)(cod) and O2", "what_changes": "the film or its face", "about": "These values are gathered from the members' own records, and the series may have further members that aren't given here. A pair of members is compared in the methods that have both. The methods disagree on it if two put it in opposite orders, each by more than any stated margin, and it's otherwise too close to tell if one is within that margin. Signs are counted likewise. A percentage is null where the mean size is within the margin. Agreement between methods doesn't show that they're right.", "quantities": [{"quantity": "the lowest temperature at which the film grows, limited or not, in K", "methods_and_checks": ["Our own mean-field simulations of thermal ALD on one face of the film, every 25 °C from 50 to 650 °C, with rate constants from plane-wave DFT: rev-vdW-DF2's structures and vibrations, and each functional's single points. Doses are 10 Pa of the precursor for 2 s and 100 Pa of each co-reactant for 10 s. optB88-vdW is close kin to rev-vdW-DF2, and RPBE has no dispersion, which can give a molecule a false barrier to landing. The model has only the film's own surface and buries free carbon only where a quantity says so, so it can miss the decomposition that ends a real window. It assumes that by-products never return, so that an uphill cycle can run, that a dose of Si or B limits itself, and that just one layer of a compound film can react in a cycle, and mixes freely. It also assumes that H and a co-reactant's own species don't crowd the precursor's, though in DFT's layers they do. Many windows rest on that, so a note gives rev-vdW-DF2's value with shared crowding where it differs. Each cycle has its own list of steps, whose choice can change a carbon-bearing precursor's growth hundreds of times, and decide whether there is any. A full layer can jam, since a step's products need their whole size in it, which can give a false lack of growth. Growth can be very sensitive to those sizes: making one residue 7% smaller cut one cycle's a hundredfold, and giving fragments that differ only in H their own sizes, in place of one, moved some onsets by over 200 K, in several functionals alike. Growth counts as the film's where it's near its composition, the precursor doesn't go on depositing with its residues, and no one foreign solid stays favoured, with over one atom a nm² of its foreign elements on the face, through all the doses (in unlimited growth, the precursor's) of the last cycle, or of most of the last ones where they swing. One usually is after some dose, so a real film may be impure. Growth doesn't count as self-limited where a longer dose of the precursor, or of a co-reactant with Al or Zn, was found to raise the deposit steeply, to several layers. All four functionals put every checked deposition from a halide, a carbonyl or RuO4 too far uphill, by about half of its enthalpy's mean size, so a lack of growth, or etching, may be false even where they agree. This model missed our pass mark against published processes (70% of each outcome right, and temperatures within 50 K, better than guessing their median and 75% in order). So did an earlier version, whose cases guided its changes. It ran at its own doses, on flat faces, and is fitted to no case, but wasn't built blind to any. Growth counted, self-limited or not, at any temperature that the paper tried, unless one foreign solid stayed favoured. The figures are rev-vdW-DF2's. Its new cases are too few for a pass. Of 6 processes that grew the metal, it grew it in 3, but all of those are just old cases with one more dose. In 6 that grew an oxide or a nitride, it grew no metal, but nothing else either. For 7 precursors, its temperatures of decomposition were a mean 219 K from the published ones (42% of the absolute temperature; +162 K with its sign), or 120 K (23%; +40 K) if their carbon can become graphite, against 85 K for guessing their median. Many of the published ones are only upper bounds, and one is disputed. On the old cases, which are no test of the changes, it grew the metal in 19 of the 24 that did (RPBE in 4, and rev-vdW-DF2 in 2 if every adsorbate crowds every other), and wrongly in 3 of the 11 that didn't. It was off by 78 K (16%; +58 K) in 18 lowest reported temperatures of growth, against 47 K for guessing, and by 267 K (50%; +255 K) in 8 of decomposition, or 126 K (24%; +37 K) with graphite, against 86 K. Temperatures outside 50 to 650 °C count as those ends, and without graphite 9 of the 15 precursors didn't decompose below 650 °C. Most of the processes that grew the metal burn the ligands of Ru, Rh or Ir, and none confirms the model's growth from a chloride, or of a silicide or an aluminide. The model also missed our pass mark on published processes for Co, Cu, Ni, Pt, W and four nitrides, with no silicide or aluminide among them. They were listed beforehand, but the model was then changed after runs on closely related cycles, and a few weren't calculated. In rev-vdW-DF2 it grew the metal in 13 of 15 that did (7 if every adsorbate crowds every other, and 4 in RPBE), though two of those were only a Cu precursor's own decomposition. The count stayed at 13 until more of nitrogen's steps were added, which made it 14, but that came after these results had been seen, so the gain is no test. It grew the metal in just 2 of 12 more that had been set aside as poorer tests. It grew a conducting nitride in 2 of 10 that did, and only from 450 °C. Of 28 that gave an oxide, another nitride or nothing, it wrongly grew the conductor in 11 (4 with that crowding), and nothing in 14. With O₂ or O₃ as the only co-reactant, all 12 processes of Co, Cu, Ni and W really gave oxides, but it gave the metal in 7. It was off by a mean 122 K (23% of the absolute temperature; +89 K with its sign) in 11 lowest reported temperatures of growth, most of all on the nitrides, against 79 K for guessing their median. In 11 temperatures of decomposition, many only bounds and none on Cu or Ni, it was off by 264 K (51%; +264 K), or 135 K (26%; +84 K) with graphite, against 66 K. Those figures count as 650 °C the 2 that didn't grow below that, and the 7 that didn't decompose (1 with graphite)."], "members": [{"member": "Rh(100)", "note": "None up to 923 K in RPBE. With shared crowding, 673 K. At 275 °C rev-vdW-DF2 favours solid C after Rh(EtCp)(cod), by 0.76 eV an atom; and RhO2 after O2, by 0.46 eV an atom. The model keeps such atoms on top, for another dose to remove, so a real film may be less pure, or that solid. The precursor's carbon has no sink in the model's main runs, so any that stays shuts the face, and limits the growth by assumption. A lack of deposition by the precursor alone, or a window's upper end, is therefore no sign that it's stable. In the other limit, if its carbon can also become graphite with no barrier, which may be too easy, the precursor alone first goes on depositing at 275 °C in rev-vdW-DF2. Only bare C atoms and chains become graphite, so any other fragments can jam the face, and delay that by over 100 K. RhO2 leaves as fast as its vapour pressure in the model allows at 350 to 425 °C in RPBE. That rate is an upper bound, and the pressure can be several powers of ten off, so any etching, onset or end of growth there is unsure. Up to 400 °C the film is etched as RhO2 in only some functionals (375 to 400 °C in RPBE), so that may be their error. At 375 °C that gas's vapour pressure is about 1e-17 Pa in rev-vdW-DF2, 1e-23 Pa in r²SCAN+rVV10, 1e-18 Pa in optB88-vdW and 1e-5 Pa in RPBE. Near or below the simulated amounts of O*, DFT's layers rebuild the face or react, so their saturation is unsure, and a real face may go on reacting.", "rev-vdW-DF2": 423.0, "r²SCAN+rVV10": 448.0, "optB88-vdW": 448.0}, {"member": "Rh(111)", "note": "None up to 923 K in RPBE. With shared crowding, 723 K. The cycles already deposit from 448 K in rev-vdW-DF2 (solid C) and 473 K in r²SCAN+rVV10 (solid C), and only the favouring of that solid keeps this from counting. How much of it would form wasn't calculated. At 300 °C rev-vdW-DF2 favours solid C after Rh(EtCp)(cod), by 0.74 eV an atom; and RhO2 after O2, by 0.40 eV an atom. The model keeps such atoms on top, for another dose to remove, so a real film may be less pure, or that solid. Its outcome depends on steps whose tops weren't found. The precursor's carbon has no sink in the model's main runs, so any that stays shuts the face, and limits the growth by assumption. A lack of deposition by the precursor alone, or a window's upper end, is therefore no sign that it's stable. In the other limit, if its carbon can also become graphite with no barrier, which may be too easy, the precursor alone first goes on depositing at 325 °C in rev-vdW-DF2. Only bare C atoms and chains become graphite, so any other fragments can jam the face, and delay that by over 100 K. RhO2 leaves as fast as its vapour pressure in the model allows at 350 to 400 °C in RPBE. That rate is an upper bound, and the pressure can be several powers of ten off, so any etching, onset or end of growth there is unsure. At 200 °C in r²SCAN+rVV10 the cycles don't settle, but swing, and their mean is given. Such swings need the model's uniform layer, and may not be real. Up to 400 °C the film is etched as RhO2 in only some functionals (375 to 400 °C in RPBE), so that may be their error. At 375 °C that gas's vapour pressure is about 1e-17 Pa in rev-vdW-DF2, 1e-23 Pa in r²SCAN+rVV10, 1e-18 Pa in optB88-vdW and 1e-5 Pa in RPBE.", "rev-vdW-DF2": 473.0, "r²SCAN+rVV10": 498.0, "optB88-vdW": 498.0}, {"member": "Rh(211)", "note": "None up to 923 K in RPBE. With shared crowding, 623 K. At 300 °C rev-vdW-DF2 favours solid C after Rh(EtCp)(cod), by 0.72 eV an atom; and RhO2 after O2, by 0.44 eV an atom. The model keeps such atoms on top, for another dose to remove, so a real film may be less pure, or that solid. Its outcome depends on steps whose tops weren't found. In the model all sites are alike, and each fragment and top has the best place that was found, so on this face every site can act as the step's edge, and the terraces have no paths of their own. As the precursor lands, a ligand already lets go of much of its hold on the metal, so its binding includes that, and its first barriers aren't those of the whole molecule. Whether a search finds such a form is partly chance, and can make similar precursors' binding differ by over 2 eV. The precursor's carbon has no sink in the model's main runs, so any that stays shuts the face, and limits the growth by assumption. A lack of deposition by the precursor alone, or a window's upper end, is therefore no sign that it's stable. In the other limit, if its carbon can also become graphite with no barrier, which may be too easy, the precursor alone first goes on depositing at 275 °C in rev-vdW-DF2. Only bare C atoms and chains become graphite, so any other fragments can jam the face, and delay that by over 100 K. RhO2 leaves as fast as its vapour pressure in the model allows at 350 to 425 °C in RPBE. That rate is an upper bound, and the pressure can be several powers of ten off, so any etching, onset or end of growth there is unsure. Up to 400 °C the film is etched as RhO2 in only some functionals (375 to 400 °C in RPBE), so that may be their error. At 375 °C that gas's vapour pressure is about 1e-17 Pa in rev-vdW-DF2, 1e-23 Pa in r²SCAN+rVV10, 1e-18 Pa in optB88-vdW and 1e-5 Pa in RPBE. In rev-vdW-DF2 at 50 to 75 and 325 to 650 °C the cycles leave over 1.5 units of adsorbed oxide on each nm². It's crowded by its footprint, a rough rule on which the growth can depend strongly. Near or below the simulated amounts of O*, DFT's layers rebuild the face or react, so their saturation is unsure, and a real face may go on reacting.", "rev-vdW-DF2": 473.0, "r²SCAN+rVV10": 473.0, "optB88-vdW": 473.0}], "agreement": {"margin": 25.0, "all methods": {"on_each_member's_sign": {"agree": 3, "disagree": 0}, "on_each_pair's_order": {"agree": 1, "disagree": 0, "too_close_to_tell": 2}}, "r²SCAN+rVV10 against rev-vdW-DF2": {"on_each_member's_sign": {"agree": 3, "disagree": 0}, "on_each_pair's_order": {"agree": 1, "disagree": 0, "too_close_to_tell": 2}, "mean_difference": 16.7, "mean_absolute_difference_as_percent_of_the_mean_size": 3.7, "mean_absolute_difference_in_changes_between_members_as_percent_of_their_mean_size": 50.0}, "optB88-vdW against rev-vdW-DF2": {"on_each_member's_sign": {"agree": 3, "disagree": 0}, "on_each_pair's_order": {"agree": 1, "disagree": 0, "too_close_to_tell": 2}, "mean_difference": 16.7, "mean_absolute_difference_as_percent_of_the_mean_size": 3.7, "mean_absolute_difference_in_changes_between_members_as_percent_of_their_mean_size": 50.0}}}, {"quantity": "the lowest temperature at which one dose of the precursor by itself leaves a C atom a nm² in broken ligands, in K", "methods_and_checks": ["Our own mean-field simulations of thermal ALD on one face of the film, every 25 °C from 50 to 650 °C, with rate constants from plane-wave DFT: rev-vdW-DF2's structures and vibrations, and each functional's single points. Doses are 10 Pa of the precursor for 2 s and 100 Pa of each co-reactant for 10 s. optB88-vdW is close kin to rev-vdW-DF2, and RPBE has no dispersion, which can give a molecule a false barrier to landing. The model has only the film's own surface and buries free carbon only where a quantity says so, so it can miss the decomposition that ends a real window. It assumes that by-products never return, so that an uphill cycle can run, that a dose of Si or B limits itself, and that just one layer of a compound film can react in a cycle, and mixes freely. It also assumes that H and a co-reactant's own species don't crowd the precursor's, though in DFT's layers they do. Many windows rest on that, so a note gives rev-vdW-DF2's value with shared crowding where it differs. Each cycle has its own list of steps, whose choice can change a carbon-bearing precursor's growth hundreds of times, and decide whether there is any. A full layer can jam, since a step's products need their whole size in it, which can give a false lack of growth. Growth can be very sensitive to those sizes: making one residue 7% smaller cut one cycle's a hundredfold, and giving fragments that differ only in H their own sizes, in place of one, moved some onsets by over 200 K, in several functionals alike. Growth counts as the film's where it's near its composition, the precursor doesn't go on depositing with its residues, and no one foreign solid stays favoured, with over one atom a nm² of its foreign elements on the face, through all the doses (in unlimited growth, the precursor's) of the last cycle, or of most of the last ones where they swing. One usually is after some dose, so a real film may be impure. Growth doesn't count as self-limited where a longer dose of the precursor, or of a co-reactant with Al or Zn, was found to raise the deposit steeply, to several layers. All four functionals put every checked deposition from a halide, a carbonyl or RuO4 too far uphill, by about half of its enthalpy's mean size, so a lack of growth, or etching, may be false even where they agree. This model missed our pass mark against published processes (70% of each outcome right, and temperatures within 50 K, better than guessing their median and 75% in order). So did an earlier version, whose cases guided its changes. It ran at its own doses, on flat faces, and is fitted to no case, but wasn't built blind to any. Growth counted, self-limited or not, at any temperature that the paper tried, unless one foreign solid stayed favoured. The figures are rev-vdW-DF2's. Its new cases are too few for a pass. Of 6 processes that grew the metal, it grew it in 3, but all of those are just old cases with one more dose. In 6 that grew an oxide or a nitride, it grew no metal, but nothing else either. For 7 precursors, its temperatures of decomposition were a mean 219 K from the published ones (42% of the absolute temperature; +162 K with its sign), or 120 K (23%; +40 K) if their carbon can become graphite, against 85 K for guessing their median. Many of the published ones are only upper bounds, and one is disputed. On the old cases, which are no test of the changes, it grew the metal in 19 of the 24 that did (RPBE in 4, and rev-vdW-DF2 in 2 if every adsorbate crowds every other), and wrongly in 3 of the 11 that didn't. It was off by 78 K (16%; +58 K) in 18 lowest reported temperatures of growth, against 47 K for guessing, and by 267 K (50%; +255 K) in 8 of decomposition, or 126 K (24%; +37 K) with graphite, against 86 K. Temperatures outside 50 to 650 °C count as those ends, and without graphite 9 of the 15 precursors didn't decompose below 650 °C. Most of the processes that grew the metal burn the ligands of Ru, Rh or Ir, and none confirms the model's growth from a chloride, or of a silicide or an aluminide. The model also missed our pass mark on published processes for Co, Cu, Ni, Pt, W and four nitrides, with no silicide or aluminide among them. They were listed beforehand, but the model was then changed after runs on closely related cycles, and a few weren't calculated. In rev-vdW-DF2 it grew the metal in 13 of 15 that did (7 if every adsorbate crowds every other, and 4 in RPBE), though two of those were only a Cu precursor's own decomposition. The count stayed at 13 until more of nitrogen's steps were added, which made it 14, but that came after these results had been seen, so the gain is no test. It grew the metal in just 2 of 12 more that had been set aside as poorer tests. It grew a conducting nitride in 2 of 10 that did, and only from 450 °C. Of 28 that gave an oxide, another nitride or nothing, it wrongly grew the conductor in 11 (4 with that crowding), and nothing in 14. With O₂ or O₃ as the only co-reactant, all 12 processes of Co, Cu, Ni and W really gave oxides, but it gave the metal in 7. It was off by a mean 122 K (23% of the absolute temperature; +89 K with its sign) in 11 lowest reported temperatures of growth, most of all on the nitrides, against 79 K for guessing their median. In 11 temperatures of decomposition, many only bounds and none on Cu or Ni, it was off by 264 K (51%; +264 K), or 135 K (26%; +84 K) with graphite, against 66 K. Those figures count as 650 °C the 2 that didn't grow below that, and the 7 that didn't decompose (1 with graphite)."], "members": [{"member": "Rh(100)", "note": "Perhaps lower in rev-vdW-DF2, r²SCAN+rVV10 and optB88-vdW. The precursor's carbon has no sink in the model's main runs, so any that stays shuts the face, and limits the growth by assumption. A lack of deposition by the precursor alone, or a window's upper end, is therefore no sign that it's stable. In the other limit, if its carbon can also become graphite with no barrier, which may be too easy, the precursor alone first goes on depositing at 275 °C in rev-vdW-DF2. Only bare C atoms and chains become graphite, so any other fragments can jam the face, and delay that by over 100 K.", "rev-vdW-DF2": 323.0, "r²SCAN+rVV10": 323.0, "optB88-vdW": 323.0, "RPBE": 873.0}, {"member": "Rh(111)", "note": "None up to 923 K in RPBE. Perhaps lower in rev-vdW-DF2, r²SCAN+rVV10 and optB88-vdW. Its outcome depends on steps whose tops weren't found. The precursor's carbon has no sink in the model's main runs, so any that stays shuts the face, and limits the growth by assumption. A lack of deposition by the precursor alone, or a window's upper end, is therefore no sign that it's stable. In the other limit, if its carbon can also become graphite with no barrier, which may be too easy, the precursor alone first goes on depositing at 325 °C in rev-vdW-DF2. Only bare C atoms and chains become graphite, so any other fragments can jam the face, and delay that by over 100 K.", "rev-vdW-DF2": 323.0, "r²SCAN+rVV10": 323.0, "optB88-vdW": 323.0}, {"member": "Rh(211)", "note": "None up to 923 K in RPBE. Perhaps lower in rev-vdW-DF2, r²SCAN+rVV10 and optB88-vdW. Its outcome depends on steps whose tops weren't found. In the model all sites are alike, and each fragment and top has the best place that was found, so on this face every site can act as the step's edge, and the terraces have no paths of their own. As the precursor lands, a ligand already lets go of much of its hold on the metal, so its binding includes that, and its first barriers aren't those of the whole molecule. Whether a search finds such a form is partly chance, and can make similar precursors' binding differ by over 2 eV. The precursor's carbon has no sink in the model's main runs, so any that stays shuts the face, and limits the growth by assumption. A lack of deposition by the precursor alone, or a window's upper end, is therefore no sign that it's stable. In the other limit, if its carbon can also become graphite with no barrier, which may be too easy, the precursor alone first goes on depositing at 275 °C in rev-vdW-DF2. Only bare C atoms and chains become graphite, so any other fragments can jam the face, and delay that by over 100 K.", "rev-vdW-DF2": 323.0, "r²SCAN+rVV10": 323.0, "optB88-vdW": 323.0}], "agreement": {"margin": 25.0, "all methods but RPBE": {"on_each_member's_sign": {"agree": 3, "disagree": 0}, "on_each_pair's_order": {"agree": 0, "disagree": 0, "too_close_to_tell": 3}}, "all methods": {"on_each_member's_sign": {"agree": 3, "disagree": 0}, "on_each_pair's_order": {"agree": 0, "disagree": 0, "too_close_to_tell": 3}}, "r²SCAN+rVV10 against rev-vdW-DF2": {"on_each_member's_sign": {"agree": 3, "disagree": 0}, "on_each_pair's_order": {"agree": 0, "disagree": 0, "too_close_to_tell": 3}, "mean_difference": 0.0, "mean_absolute_difference_as_percent_of_the_mean_size": 0.0, "mean_absolute_difference_in_changes_between_members_as_percent_of_their_mean_size": null}, "optB88-vdW against rev-vdW-DF2": {"on_each_member's_sign": {"agree": 3, "disagree": 0}, "on_each_pair's_order": {"agree": 0, "disagree": 0, "too_close_to_tell": 3}, "mean_difference": 0.0, "mean_absolute_difference_as_percent_of_the_mean_size": 0.0, "mean_absolute_difference_in_changes_between_members_as_percent_of_their_mean_size": null}}}, {"quantity": "the lowest temperature at which the precursor by itself goes on depositing if its carbon can also become graphite with no barrier, in K", "methods_and_checks": ["Our own mean-field simulations of thermal ALD on one face of the film, every 25 °C from 50 to 650 °C, with rate constants from plane-wave DFT: rev-vdW-DF2's structures and vibrations, and each functional's single points. Doses are 10 Pa of the precursor for 2 s and 100 Pa of each co-reactant for 10 s. optB88-vdW is close kin to rev-vdW-DF2, and RPBE has no dispersion, which can give a molecule a false barrier to landing. The model has only the film's own surface and buries free carbon only where a quantity says so, so it can miss the decomposition that ends a real window. It assumes that by-products never return, so that an uphill cycle can run, that a dose of Si or B limits itself, and that just one layer of a compound film can react in a cycle, and mixes freely. It also assumes that H and a co-reactant's own species don't crowd the precursor's, though in DFT's layers they do. Many windows rest on that, so a note gives rev-vdW-DF2's value with shared crowding where it differs. Each cycle has its own list of steps, whose choice can change a carbon-bearing precursor's growth hundreds of times, and decide whether there is any. A full layer can jam, since a step's products need their whole size in it, which can give a false lack of growth. Growth can be very sensitive to those sizes: making one residue 7% smaller cut one cycle's a hundredfold, and giving fragments that differ only in H their own sizes, in place of one, moved some onsets by over 200 K, in several functionals alike. Growth counts as the film's where it's near its composition, the precursor doesn't go on depositing with its residues, and no one foreign solid stays favoured, with over one atom a nm² of its foreign elements on the face, through all the doses (in unlimited growth, the precursor's) of the last cycle, or of most of the last ones where they swing. One usually is after some dose, so a real film may be impure. Growth doesn't count as self-limited where a longer dose of the precursor, or of a co-reactant with Al or Zn, was found to raise the deposit steeply, to several layers. All four functionals put every checked deposition from a halide, a carbonyl or RuO4 too far uphill, by about half of its enthalpy's mean size, so a lack of growth, or etching, may be false even where they agree. This model missed our pass mark against published processes (70% of each outcome right, and temperatures within 50 K, better than guessing their median and 75% in order). So did an earlier version, whose cases guided its changes. It ran at its own doses, on flat faces, and is fitted to no case, but wasn't built blind to any. Growth counted, self-limited or not, at any temperature that the paper tried, unless one foreign solid stayed favoured. The figures are rev-vdW-DF2's. Its new cases are too few for a pass. Of 6 processes that grew the metal, it grew it in 3, but all of those are just old cases with one more dose. In 6 that grew an oxide or a nitride, it grew no metal, but nothing else either. For 7 precursors, its temperatures of decomposition were a mean 219 K from the published ones (42% of the absolute temperature; +162 K with its sign), or 120 K (23%; +40 K) if their carbon can become graphite, against 85 K for guessing their median. Many of the published ones are only upper bounds, and one is disputed. On the old cases, which are no test of the changes, it grew the metal in 19 of the 24 that did (RPBE in 4, and rev-vdW-DF2 in 2 if every adsorbate crowds every other), and wrongly in 3 of the 11 that didn't. It was off by 78 K (16%; +58 K) in 18 lowest reported temperatures of growth, against 47 K for guessing, and by 267 K (50%; +255 K) in 8 of decomposition, or 126 K (24%; +37 K) with graphite, against 86 K. Temperatures outside 50 to 650 °C count as those ends, and without graphite 9 of the 15 precursors didn't decompose below 650 °C. Most of the processes that grew the metal burn the ligands of Ru, Rh or Ir, and none confirms the model's growth from a chloride, or of a silicide or an aluminide. The model also missed our pass mark on published processes for Co, Cu, Ni, Pt, W and four nitrides, with no silicide or aluminide among them. They were listed beforehand, but the model was then changed after runs on closely related cycles, and a few weren't calculated. In rev-vdW-DF2 it grew the metal in 13 of 15 that did (7 if every adsorbate crowds every other, and 4 in RPBE), though two of those were only a Cu precursor's own decomposition. The count stayed at 13 until more of nitrogen's steps were added, which made it 14, but that came after these results had been seen, so the gain is no test. It grew the metal in just 2 of 12 more that had been set aside as poorer tests. It grew a conducting nitride in 2 of 10 that did, and only from 450 °C. Of 28 that gave an oxide, another nitride or nothing, it wrongly grew the conductor in 11 (4 with that crowding), and nothing in 14. With O₂ or O₃ as the only co-reactant, all 12 processes of Co, Cu, Ni and W really gave oxides, but it gave the metal in 7. It was off by a mean 122 K (23% of the absolute temperature; +89 K with its sign) in 11 lowest reported temperatures of growth, most of all on the nitrides, against 79 K for guessing their median. In 11 temperatures of decomposition, many only bounds and none on Cu or Ni, it was off by 264 K (51%; +264 K), or 135 K (26%; +84 K) with graphite, against 66 K. Those figures count as 650 °C the 2 that didn't grow below that, and the 7 that didn't decompose (1 with graphite)."], "members": [{"member": "Rh(100)", "note": "No temperature can be given in RPBE. With shared crowding, 573 K. The precursor's carbon has no sink in the model's main runs, so any that stays shuts the face, and limits the growth by assumption. A lack of deposition by the precursor alone, or a window's upper end, is therefore no sign that it's stable. In the other limit, if its carbon can also become graphite with no barrier, which may be too easy, the precursor alone first goes on depositing at 275 °C in rev-vdW-DF2. Only bare C atoms and chains become graphite, so any other fragments can jam the face, and delay that by over 100 K.", "rev-vdW-DF2": 548.0, "r²SCAN+rVV10": 598.0, "optB88-vdW": 548.0}, {"member": "Rh(111)", "note": "No temperature can be given in RPBE. Its outcome depends on steps whose tops weren't found. The precursor's carbon has no sink in the model's main runs, so any that stays shuts the face, and limits the growth by assumption. A lack of deposition by the precursor alone, or a window's upper end, is therefore no sign that it's stable. In the other limit, if its carbon can also become graphite with no barrier, which may be too easy, the precursor alone first goes on depositing at 325 °C in rev-vdW-DF2. Only bare C atoms and chains become graphite, so any other fragments can jam the face, and delay that by over 100 K.", "rev-vdW-DF2": 598.0, "r²SCAN+rVV10": 623.0, "optB88-vdW": 623.0}, {"member": "Rh(211)", "note": "No temperature can be given in RPBE. Its outcome depends on steps whose tops weren't found. In the model all sites are alike, and each fragment and top has the best place that was found, so on this face every site can act as the step's edge, and the terraces have no paths of their own. As the precursor lands, a ligand already lets go of much of its hold on the metal, so its binding includes that, and its first barriers aren't those of the whole molecule. Whether a search finds such a form is partly chance, and can make similar precursors' binding differ by over 2 eV. The precursor's carbon has no sink in the model's main runs, so any that stays shuts the face, and limits the growth by assumption. A lack of deposition by the precursor alone, or a window's upper end, is therefore no sign that it's stable. In the other limit, if its carbon can also become graphite with no barrier, which may be too easy, the precursor alone first goes on depositing at 275 °C in rev-vdW-DF2. Only bare C atoms and chains become graphite, so any other fragments can jam the face, and delay that by over 100 K.", "rev-vdW-DF2": 548.0, "r²SCAN+rVV10": 573.0, "optB88-vdW": 548.0}], "agreement": {"margin": 25.0, "all methods": {"on_each_member's_sign": {"agree": 3, "disagree": 0}, "on_each_pair's_order": {"agree": 1, "disagree": 0, "too_close_to_tell": 2}}, "r²SCAN+rVV10 against rev-vdW-DF2": {"on_each_member's_sign": {"agree": 3, "disagree": 0}, "on_each_pair's_order": {"agree": 1, "disagree": 0, "too_close_to_tell": 2}, "mean_difference": 33.3, "mean_absolute_difference_as_percent_of_the_mean_size": 5.9, "mean_absolute_difference_in_changes_between_members_as_percent_of_their_mean_size": 50.0}, "optB88-vdW against rev-vdW-DF2": {"on_each_member's_sign": {"agree": 3, "disagree": 0}, "on_each_pair's_order": {"agree": 2, "disagree": 0, "too_close_to_tell": 1}, "mean_difference": 8.33, "mean_absolute_difference_as_percent_of_the_mean_size": 1.5, "mean_absolute_difference_in_changes_between_members_as_percent_of_their_mean_size": 50.0}}}, {"quantity": "the width of the film's window of self-limited growth up to 400 °C, in K (25 for each temperature in it)", "methods_and_checks": ["Our own mean-field simulations of thermal ALD on one face of the film, every 25 °C from 50 to 650 °C, with rate constants from plane-wave DFT: rev-vdW-DF2's structures and vibrations, and each functional's single points. Doses are 10 Pa of the precursor for 2 s and 100 Pa of each co-reactant for 10 s. optB88-vdW is close kin to rev-vdW-DF2, and RPBE has no dispersion, which can give a molecule a false barrier to landing. The model has only the film's own surface and buries free carbon only where a quantity says so, so it can miss the decomposition that ends a real window. It assumes that by-products never return, so that an uphill cycle can run, that a dose of Si or B limits itself, and that just one layer of a compound film can react in a cycle, and mixes freely. It also assumes that H and a co-reactant's own species don't crowd the precursor's, though in DFT's layers they do. Many windows rest on that, so a note gives rev-vdW-DF2's value with shared crowding where it differs. Each cycle has its own list of steps, whose choice can change a carbon-bearing precursor's growth hundreds of times, and decide whether there is any. A full layer can jam, since a step's products need their whole size in it, which can give a false lack of growth. Growth can be very sensitive to those sizes: making one residue 7% smaller cut one cycle's a hundredfold, and giving fragments that differ only in H their own sizes, in place of one, moved some onsets by over 200 K, in several functionals alike. Growth counts as the film's where it's near its composition, the precursor doesn't go on depositing with its residues, and no one foreign solid stays favoured, with over one atom a nm² of its foreign elements on the face, through all the doses (in unlimited growth, the precursor's) of the last cycle, or of most of the last ones where they swing. One usually is after some dose, so a real film may be impure. Growth doesn't count as self-limited where a longer dose of the precursor, or of a co-reactant with Al or Zn, was found to raise the deposit steeply, to several layers. All four functionals put every checked deposition from a halide, a carbonyl or RuO4 too far uphill, by about half of its enthalpy's mean size, so a lack of growth, or etching, may be false even where they agree. This model missed our pass mark against published processes (70% of each outcome right, and temperatures within 50 K, better than guessing their median and 75% in order). So did an earlier version, whose cases guided its changes. It ran at its own doses, on flat faces, and is fitted to no case, but wasn't built blind to any. Growth counted, self-limited or not, at any temperature that the paper tried, unless one foreign solid stayed favoured. The figures are rev-vdW-DF2's. Its new cases are too few for a pass. Of 6 processes that grew the metal, it grew it in 3, but all of those are just old cases with one more dose. In 6 that grew an oxide or a nitride, it grew no metal, but nothing else either. For 7 precursors, its temperatures of decomposition were a mean 219 K from the published ones (42% of the absolute temperature; +162 K with its sign), or 120 K (23%; +40 K) if their carbon can become graphite, against 85 K for guessing their median. Many of the published ones are only upper bounds, and one is disputed. On the old cases, which are no test of the changes, it grew the metal in 19 of the 24 that did (RPBE in 4, and rev-vdW-DF2 in 2 if every adsorbate crowds every other), and wrongly in 3 of the 11 that didn't. It was off by 78 K (16%; +58 K) in 18 lowest reported temperatures of growth, against 47 K for guessing, and by 267 K (50%; +255 K) in 8 of decomposition, or 126 K (24%; +37 K) with graphite, against 86 K. Temperatures outside 50 to 650 °C count as those ends, and without graphite 9 of the 15 precursors didn't decompose below 650 °C. Most of the processes that grew the metal burn the ligands of Ru, Rh or Ir, and none confirms the model's growth from a chloride, or of a silicide or an aluminide. The model also missed our pass mark on published processes for Co, Cu, Ni, Pt, W and four nitrides, with no silicide or aluminide among them. They were listed beforehand, but the model was then changed after runs on closely related cycles, and a few weren't calculated. In rev-vdW-DF2 it grew the metal in 13 of 15 that did (7 if every adsorbate crowds every other, and 4 in RPBE), though two of those were only a Cu precursor's own decomposition. The count stayed at 13 until more of nitrogen's steps were added, which made it 14, but that came after these results had been seen, so the gain is no test. It grew the metal in just 2 of 12 more that had been set aside as poorer tests. It grew a conducting nitride in 2 of 10 that did, and only from 450 °C. Of 28 that gave an oxide, another nitride or nothing, it wrongly grew the conductor in 11 (4 with that crowding), and nothing in 14. With O₂ or O₃ as the only co-reactant, all 12 processes of Co, Cu, Ni and W really gave oxides, but it gave the metal in 7. It was off by a mean 122 K (23% of the absolute temperature; +89 K with its sign) in 11 lowest reported temperatures of growth, most of all on the nitrides, against 79 K for guessing their median. In 11 temperatures of decomposition, many only bounds and none on Cu or Ni, it was off by 264 K (51%; +264 K), or 135 K (26%; +84 K) with graphite, against 66 K. Those figures count as 650 °C the 2 that didn't grow below that, and the 7 that didn't decompose (1 with graphite)."], "members": [{"member": "Rh(100)", "note": "With shared crowding, 25 K. The precursor's own deposition leaves 125 K of rev-vdW-DF2's window if its carbon can also become graphite with no barrier. At 275 °C rev-vdW-DF2 favours solid C after Rh(EtCp)(cod), by 0.76 eV an atom; and RhO2 after O2, by 0.46 eV an atom. The model keeps such atoms on top, for another dose to remove, so a real film may be less pure, or that solid. The precursor's carbon has no sink in the model's main runs, so any that stays shuts the face, and limits the growth by assumption. A lack of deposition by the precursor alone, or a window's upper end, is therefore no sign that it's stable. In the other limit, if its carbon can also become graphite with no barrier, which may be too easy, the precursor alone first goes on depositing at 275 °C in rev-vdW-DF2. Only bare C atoms and chains become graphite, so any other fragments can jam the face, and delay that by over 100 K. RhO2 leaves as fast as its vapour pressure in the model allows at 350 to 425 °C in RPBE. That rate is an upper bound, and the pressure can be several powers of ten off, so any etching, onset or end of growth there is unsure. Up to 400 °C the film is etched as RhO2 in only some functionals (375 to 400 °C in RPBE), so that may be their error. At 375 °C that gas's vapour pressure is about 1e-17 Pa in rev-vdW-DF2, 1e-23 Pa in r²SCAN+rVV10, 1e-18 Pa in optB88-vdW and 1e-5 Pa in RPBE. Near or below the simulated amounts of O*, DFT's layers rebuild the face or react, so their saturation is unsure, and a real face may go on reacting.", "rev-vdW-DF2": 275.0, "r²SCAN+rVV10": 250.0, "optB88-vdW": 250.0, "RPBE": 0.0}, {"member": "Rh(111)", "note": "With shared crowding, 0 K. The precursor's own deposition leaves 125 K of rev-vdW-DF2's window if its carbon can also become graphite with no barrier. At 300 °C rev-vdW-DF2 favours solid C after Rh(EtCp)(cod), by 0.74 eV an atom; and RhO2 after O2, by 0.40 eV an atom. The model keeps such atoms on top, for another dose to remove, so a real film may be less pure, or that solid. Its outcome depends on steps whose tops weren't found. The precursor's carbon has no sink in the model's main runs, so any that stays shuts the face, and limits the growth by assumption. A lack of deposition by the precursor alone, or a window's upper end, is therefore no sign that it's stable. In the other limit, if its carbon can also become graphite with no barrier, which may be too easy, the precursor alone first goes on depositing at 325 °C in rev-vdW-DF2. Only bare C atoms and chains become graphite, so any other fragments can jam the face, and delay that by over 100 K. RhO2 leaves as fast as its vapour pressure in the model allows at 350 to 400 °C in RPBE. That rate is an upper bound, and the pressure can be several powers of ten off, so any etching, onset or end of growth there is unsure. At 200 °C in r²SCAN+rVV10 the cycles don't settle, but swing, and their mean is given. Such swings need the model's uniform layer, and may not be real. Up to 400 °C the film is etched as RhO2 in only some functionals (375 to 400 °C in RPBE), so that may be their error. At 375 °C that gas's vapour pressure is about 1e-17 Pa in rev-vdW-DF2, 1e-23 Pa in r²SCAN+rVV10, 1e-18 Pa in optB88-vdW and 1e-5 Pa in RPBE.", "rev-vdW-DF2": 225.0, "r²SCAN+rVV10": 200.0, "optB88-vdW": 200.0, "RPBE": 0.0}, {"member": "Rh(211)", "note": "With shared crowding, 75 K. The precursor's own deposition leaves 75 K of rev-vdW-DF2's window if its carbon can also become graphite with no barrier. At 300 °C rev-vdW-DF2 favours solid C after Rh(EtCp)(cod), by 0.72 eV an atom; and RhO2 after O2, by 0.44 eV an atom. The model keeps such atoms on top, for another dose to remove, so a real film may be less pure, or that solid. Its outcome depends on steps whose tops weren't found. In the model all sites are alike, and each fragment and top has the best place that was found, so on this face every site can act as the step's edge, and the terraces have no paths of their own. As the precursor lands, a ligand already lets go of much of its hold on the metal, so its binding includes that, and its first barriers aren't those of the whole molecule. Whether a search finds such a form is partly chance, and can make similar precursors' binding differ by over 2 eV. The precursor's carbon has no sink in the model's main runs, so any that stays shuts the face, and limits the growth by assumption. A lack of deposition by the precursor alone, or a window's upper end, is therefore no sign that it's stable. In the other limit, if its carbon can also become graphite with no barrier, which may be too easy, the precursor alone first goes on depositing at 275 °C in rev-vdW-DF2. Only bare C atoms and chains become graphite, so any other fragments can jam the face, and delay that by over 100 K. RhO2 leaves as fast as its vapour pressure in the model allows at 350 to 425 °C in RPBE. That rate is an upper bound, and the pressure can be several powers of ten off, so any etching, onset or end of growth there is unsure. Up to 400 °C the film is etched as RhO2 in only some functionals (375 to 400 °C in RPBE), so that may be their error. At 375 °C that gas's vapour pressure is about 1e-17 Pa in rev-vdW-DF2, 1e-23 Pa in r²SCAN+rVV10, 1e-18 Pa in optB88-vdW and 1e-5 Pa in RPBE. In rev-vdW-DF2 at 50 to 75 and 325 to 650 °C the cycles leave over 1.5 units of adsorbed oxide on each nm². It's crowded by its footprint, a rough rule on which the growth can depend strongly. Near or below the simulated amounts of O*, DFT's layers rebuild the face or react, so their saturation is unsure, and a real face may go on reacting.", "rev-vdW-DF2": 225.0, "r²SCAN+rVV10": 225.0, "optB88-vdW": 225.0, "RPBE": 0.0}], "agreement": {"margin": 25.0, "all methods but RPBE": {"on_each_member's_sign": {"agree": 3, "disagree": 0}, "on_each_pair's_order": {"agree": 1, "disagree": 0, "too_close_to_tell": 2}}, "all methods": {"on_each_member's_sign": {"agree": 0, "disagree": 0, "too_close_to_tell": 3}, "on_each_pair's_order": {"agree": 0, "disagree": 0, "too_close_to_tell": 3}}, "r²SCAN+rVV10 against rev-vdW-DF2": {"on_each_member's_sign": {"agree": 3, "disagree": 0}, "on_each_pair's_order": {"agree": 1, "disagree": 0, "too_close_to_tell": 2}, "mean_difference": -16.7, "mean_absolute_difference_as_percent_of_the_mean_size": 6.9, "mean_absolute_difference_in_changes_between_members_as_percent_of_their_mean_size": 50.0}, "optB88-vdW against rev-vdW-DF2": {"on_each_member's_sign": {"agree": 3, "disagree": 0}, "on_each_pair's_order": {"agree": 1, "disagree": 0, "too_close_to_tell": 2}, "mean_difference": -16.7, "mean_absolute_difference_as_percent_of_the_mean_size": 6.9, "mean_absolute_difference_in_changes_between_members_as_percent_of_their_mean_size": 50.0}, "RPBE against rev-vdW-DF2": {"on_each_member's_sign": {"agree": 0, "disagree": 0, "too_close_to_tell": 3}, "on_each_pair's_order": {"agree": 0, "disagree": 0, "too_close_to_tell": 3}, "mean_difference": -242.0, "mean_absolute_difference_as_percent_of_the_mean_size": 100.0, "mean_absolute_difference_in_changes_between_members_as_percent_of_their_mean_size": 100.0}}}]}